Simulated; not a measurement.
{"property": "ideal tensile strength", "host": "In", "host_structure": "body-centred tetragonal", "load": "tension along [1 1 0]", "series": ["Ideal strengths of body-centred tetragonal In", "The ideal strength of body-centred tetragonal crystals in tension along [1 1 0]"], "definition": "The crystal is stretched along [1 1 0], which is z, with its atoms and the other five stresses relaxed. The x axis is along [0 0 1]. The ideal strength is the first peak of the true stress against the engineering strain, along a path that keeps the cell's periodicity and the symmetry that the load leaves. It is an upper bound for a crystal with no defects, and real ones usually fail far below it.", "method": "r²SCAN, PBEsol and RPBE each relaxed the crystal and followed its own path, in VASP 6.6.1 (a patched build), in a cell of 1 atom with 27,000 k-points and Methfessel–Paxton smearing of 0.4 eV. All values are from plane waves to 600 eV and the PAW dataset In_d_GW. Stresses were corrected for the basis's Pulay stress. An optimiser of ours relaxed whatever the load's symmetry leaves free, until what was left should change the stress by about 1% or 0.02 GPa, though a point, even the peak, can be some 6% high where the crystal is about to give way. The highest point was then nudged, within that symmetry, and relaxed again more tightly. A fall of under 2% or 0.12 GPa isn't counted as a peak. The peak is the highest calculated point, so its strain can be off by half a step, and its stress can be about 2% low. The runs had no spin. There is no spin–orbit coupling, zero-point motion or temperature.", "known_errors": "On the cases calculated so far, the main method missed its check against published measurements, most of them taken from abstracts or at second hand: the limit in tension should be at least the strength of the best whiskers, nanowires and sheets, and was 2.4 times that at the median of 31 axes. But it was over 10% below in 5, mostly fcc metals along [1 1 0], whose measurements are themselves doubtful. Over all, the order was right in 84% of the pairs whose measurements differ by over 30%. In a sample of cases, a finer k-mesh with less smearing moved most peaks by under 1%, but several metals' by up to 7%. Where a curve pauses, the mesh can also decide whether that pause counts as the first peak, and so change the value severalfold. Single points in a second code, our DFT code, on the same structures gave most peak stresses within 2%, and all over 1 GPa within 6%. A metal's first slope is less certain than its peak. ", "doubts": ["Some of these results are doubtful; see the notes after them."], "peak_stress_GPa": {"r2SCAN": 0.24, "PBEsol": 0.11, "RPBE": 2.12}, "strain_at_the_peak_percent": {"r2SCAN": 2.5, "PBEsol": 1.93, "RPBE": 20.3}, "how_the_path_ends": {"r2SCAN": "The stress falls steeply or the crystal gives way between the peak and a strain of 2.8%.", "PBEsol": "The stress passes through a smooth peak.", "RPBE": "The stress falls steeply or the crystal gives way between the peak and a strain of 20.6%."}, "earlier_instability": "Whether a distortion that the path forbids sets in earlier wasn't tested.", "peak_stress_over_modulus_under_this_load_r2SCAN": 0.013, "unstrained_crystal": {"space_group": "I4/mmm (139)", "conventional_cell_to_which_the_indices_refer": {"r2SCAN": {"a_ang": 3.227, "c_ang": 5.043}, "PBEsol": {"a_ang": 3.222, "c_ang": 4.916}, "RPBE": {"a_ang": 3.437, "c_ang": 4.865}}, "structure_r2SCAN": {"cell_ang": [[2.522, -2.282, 0.0], [2.522, 2.282, 0.0], [-2.522, 0.0, 2.282]], "atoms_ang": ["In 0.000 0.000 0.000"]}}, "path_r2SCAN": {"columns": ["strain_percent", "stress_GPa", "energy_meV_per_atom", "volume_change_percent", "strain_along_x_percent", "strain_along_y_percent", "the_In–In_bond_that_stretches_most_ang"], "rows": ["0.0 | 0.0 | 0.0 | 0.0 | 0.0 | 0.0 | 3.227", "1.0 | 0.14 | 0.1 | 0.1 | -0.8 | -0.1 | 3.241", "1.75 | 0.24 | 0.4 | 0.2 | -1.5 | 0.0 | 3.256", "2.1 | 0.24 | 0.5 | 0.1 | -1.9 | 0.0 | 3.262", "2.5 | 0.24 | 0.7 | 0.2 | -2.4 | 0.1 | 3.27", "2.8 | 0.23 | 0.8 | 0.1 | -2.8 | 0.2 | 3.276"]}, "path_PBEsol_strain_percent_and_stress_GPa": "0.0 0.01; 0.5 0.05; 1.0 0.09; 1.37 0.1; 1.74 0.11; 1.93 0.11; 2.1 0.11; 2.3 0.11; 2.5 0.09; 5.0 -0.11", "path_RPBE_strain_percent_and_stress_GPa": "0.0 0.0; 1.0 0.0; 2.5 0.01; 5.0 0.11; 7.5 0.35; 10.0 0.67; 12.5 1.02; 15.0 1.39; 17.5 1.76; 20.0 2.1; 20.3 2.12", "at_the_highest_stress_r2SCAN": {"space_group": "Fmmm (69)", "stresses_xx_yy_zz_yz_xz_xy_GPa_tension_positive": [-0.01, -0.01, 0.24, 0.0, 0.0, 0.0], "bonds_in_the_cell_with_their_lengths_unstrained_and_here_ang": ["2 In–In: 3.23 to 3.27", "2 In–In: 3.40 to 3.40", "2 In–In: 3.40 to 3.36"], "structure": {"cell_ang": [[2.461, -2.285, 0.0], [2.461, 2.285, 0.0], [-2.461, 0.0, 2.339]], "atoms_ang": ["In 0.000 0.000 0.000"]}}, "notes_on_the_results": {"doubts": ["The peak in r²SCAN and PBEsol is under 1.5 GPa. The k-mesh can move a metal's stress by a few tenths of a GPa, so it is rough, and may be a ripple that hides a later peak.", "The functionals peak at very different strains, so they may not fail in the same way."]}, "run_times": ["r²SCAN relaxation of the crystal, in VASP (1 atoms): 994 s on 16 vCPUs (AMD EPYC).", "r²SCAN relaxations along the path, in VASP, 5 runs (1 atoms): 1,072 to 1,600 s each on 16 vCPUs (AMD EPYC).", "r²SCAN phonons and stiffness of the unstrained crystal, in VASP (32 atoms): 9,486 s on 32 vCPUs (AMD EPYC).", "PBEsol relaxation of the crystal, in VASP (1 atoms): 241 s on 16 vCPUs (AMD EPYC).", "PBEsol relaxations along the path, in VASP, 2 runs (1 atoms): 655 to 1,378 s each on 16 vCPUs (AMD EPYC, Intel Xeon).", "RPBE relaxation of the crystal, in VASP (1 atoms): 546 s on 16 vCPUs (AMD EPYC).", "RPBE relaxations along the path, in VASP, 8 runs (1 atoms): 249 to 1,905 s each on 16 vCPUs (AMD EPYC, Intel Xeon)."]}